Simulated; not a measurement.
{"title": "Ge (adatom) + Sb (top layer) → Ge (top layer) + Sb (adatom), on Si(001)-2×1, with its top layer of Sb", "sort": "incorporation of an adatom", "process": "epitaxy on Si from the vapour, or its doping, pretreatment or contamination", "equation": "Ge (adatom) + Sb (top layer) → Ge (top layer) + Sb (adatom)", "surface": "Si(001)-2×1, with its top layer of Sb: rows of dimers, eight to a cell. It is clean.", "series": [{"series": "incorporation of an adatom, as the top layers change (dopant: Ge; crystal: Si; face: (001)-2×1; cover: none)", "what_changes": "the top layers", "here": "with its top layer of Sb"}, {"series": "incorporation of an adatom, as the dopant changes (crystal: Si; face: (001)-2×1; cover: none; top layers: with its top layer of Sb)", "what_changes": "the dopant", "here": "Ge"}], "method": {"slab": "The slab has 7 atomic layers, and was built at the bulk's r²SCAN+rVV10 lattice constants. Its lowest two layers are held, as is the underside's ending of H. The top's reconstruction and cover were chosen, and weren't tested against others. For this record DFT relaxed all but the 64 held atoms of the slab's 145 (GeSi₉₆Sb₁₆H₃₂), in a periodic cell of 15.37 by 15.37 Å at 90° (2.36 nm²) that is 25 Å high.", "dft": "Plane-wave PAW DFT in our DFT code, with a cutoff of 510 eV (around which the plane waves fade out), the single k-point (0.25, 0.25), Gaussian smearing of 0.02 eV and a dipole correction. Structures were converged on r²SCAN+rVV10's own forces, to 0.03 eV/Å unless a doubt says otherwise, by our optimiser, in which a learned potential only chooses the next point. Each energy is then a single point with a search for lower electronic states, magnetic ones included. The values in HSE06-D3(BJ), rev-vdW-DF2 and RPBE are such single points on r²SCAN+rVV10's structures, and not those methods' own minima or saddles. RPBE has no dispersion term, so can put a state that dispersion binds, as it does a large adsorbed molecule, far too high.", "search": "Where a state's sites or forms were searched, that was done with the potential PET-MAD (PET-MAD-S 1.6, learned from r²SCAN without spin), with D3(BJ) added. DFT relaxed the lowest few, and its lowest is given, passing over any that were seen to have split or swapped atoms. A lower form may exist. Further starts, with the atom inside an opened dimer, were built by rule."}, "known_errors": ["This sort of energy hasn't been checked against measurements.", "On our structures, mostly of non-metals, VASP's single points repeated 133 of r²SCAN+rVV10's barriers to 0.008 eV on average (1% of their mean size), and 159 reaction energies to 0.012 eV (1%). A finer k-mesh moved such values by under 0.01 eV on average (under 1%), and by 0.17 eV at most.", "Energies are electronic ones, extrapolated to no smearing, with no zero-point, thermal or entropy terms and no spin–orbit coupling. They hold for this slab and coverage, and the slab's size wasn't varied for this case."], "doubts": ["Some of these results are doubtful; see the notes after them."], "values": [{"quantity": "incorporation energy", "definition": "The change in energy as an adatom of Ge and one Sb atom of the top layer swap roles, which is negative where that is favoured. Each adatom is in the lowest place that was found near the site, other than those in which it enters the lattice, which can be lower, and apart from any that only this narrow cell allows. No path between the two was calculated.", "eV": {"r²SCAN+rVV10": 0.12, "HSE06-D3(BJ)": 0.29, "rev-vdW-DF2": 0.26, "RPBE": 0.09}, "agreement": "The slab's 3 methods with dispersion agree on the sign, and span 0.17 eV, or 142% of r²SCAN+rVV10's value. RPBE, without dispersion, has the same sign as r²SCAN+rVV10."}], "states": {"about": "All of these are r²SCAN+rVV10's, unless a key names another method. An atom's number is its place in the cell, and a bonded neighbour is any atom within about 1.3 times the sum of the covalent radii, which at a saddle can be a mere contact. Bader's charges are left out where their basins were doubtful, and on a slab with covalent bonds between like atoms, where their signs can mislead. Löwdin's are on another scale, and are too positive by the electrons that their orbitals miss, as their mean shows. A slab's gap and edges are those of the whole thin slab at its k-points, surface states and underside included, so they aren't the material's own. Those points omit Γ, so they can overstate even the slab's gap, and serve only to compare states. The dipole is the whole cell's, and is positive where its positive end is on top.", "each": [{"state": "Ge as an adatom", "formula": "GeSi₉₆Sb₁₆H₃₂", "forms_relaxed_by_dft": 4, "bonded_neighbours_Å": {"Ge145": "Sb7 2.67, Sb8 2.67", "Sb11": "Si27 2.59, Si23 2.60, Sb12 2.94"}, "loewdin_charges_e": {"Ge145": 0.0, "Sb11": 0.12, "mean of all atoms": 0.04}, "gap_eV": {"r²SCAN+rVV10": 1.14, "HSE06-D3(BJ)": 1.53}, "band_edges_from_the_vacuum_eV": {"r²SCAN+rVV10": {"highest_filled": -5.28, "lowest_empty": -4.14}, "HSE06-D3(BJ)": {"highest_filled": -5.44, "lowest_empty": -3.91}}, "dipole_e_Å": -0.11, "positions_Å": "Sb7 7.35 3.81 15.42; Sb8 11.86 3.81 15.42; Sb11 8.14 7.70 15.46; Sb12 11.08 7.70 15.46; Si23 7.72 5.77 13.77; Si27 7.79 9.61 13.74; Ge145 9.60 4.86 16.40"}, {"state": "Ge in the top layer, and the Sb atom that it displaced as an adatom nearby", "formula": "GeSi₉₆Sb₁₆H₃₂", "forms_relaxed_by_dft": 9, "bonded_neighbours_Å": {"Sb145": "Ge11 2.53, Sb12 2.81", "Ge11": "Si27 2.37, Si23 2.37, Sb145 2.53, Sb12 2.97"}, "loewdin_charges_e": {"Sb145": -0.07, "Ge11": -0.01, "mean of all atoms": 0.04}, "gap_eV": {"r²SCAN+rVV10": 1.12, "HSE06-D3(BJ)": 1.55}, "band_edges_from_the_vacuum_eV": {"r²SCAN+rVV10": {"highest_filled": -4.91, "lowest_empty": -3.79}, "HSE06-D3(BJ)": {"highest_filled": -5.1, "lowest_empty": -3.56}}, "dipole_e_Å": -0.2, "positions_Å": "Ge11 8.27 7.69 15.01; Sb12 11.23 7.69 15.31; Si23 7.80 5.73 13.76; Si27 7.80 9.65 13.76; Sb145 9.28 7.69 17.33"}]}, "notes_on_the_results": {"doubts": ["As DFT relaxed the state “Ge in the top layer, and the Sb atom that it displaced as an adatom nearby”, Ge11–Sb12 formed.", "The slab is bonded otherwise in the state “Ge in the top layer, and the Sb atom that it displaced as an adatom nearby” than in “Ge as an adatom” (Sb7–Sb8 formed), so the energy between them includes that rebuilding."]}, "run_times": ["relaxations with the learned potential PET-MAD and D3(BJ), 2 runs (145 atoms): 291 to 673 s each on 8 vCPUs (AMD EPYC, Intel Xeon).", "r²SCAN+rVV10 relaxation in our DFT code, with the learned potential PET-MAD choosing the steps, 16 runs (145 atoms): 158 to 735 s each on 16 vCPUs (AMD EPYC, Intel Xeon).", "r²SCAN+rVV10 single point in our DFT code, with a search for lower electronic states, 16 runs (145 atoms): 211 to 824 s each on 16 vCPUs (AMD EPYC, Intel Xeon).", "rev-vdW-DF2 single point in our DFT code, with a search for lower electronic states, 2 runs (145 atoms): 67 to 124 s each on 16 vCPUs (AMD EPYC).", "RPBE single point in our DFT code, with a search for lower electronic states, 2 runs (145 atoms): 56 to 124 s each on 16 vCPUs (AMD EPYC).", "HSE06-D3(BJ) single point in our DFT code, with a search for lower electronic states (145 atoms): 2,396 s on 16 vCPUs (Intel Xeon).", "HSE06-D3(BJ) single point in our DFT code, with a search for lower electronic states (145 atoms): 21 s on one H200."]}